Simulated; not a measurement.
{"series": "Local modes of v_Al–H_i(-2) across hosts", "what_changes": "the host", "about": "These values are gathered from the members' own records, and the series may have further members that aren't given here. A pair of members is compared in the methods that have both. The methods disagree on it if two put it in opposite orders, each by more than any stated margin, and it's otherwise too close to tell if one is within that margin. Signs are counted likewise. A percentage is null where the mean size is within the margin. Agreement between methods doesn't show that they're right.", "quantities": [{"quantity": "the harmonic wavenumber of the highest local vibrational mode of the defect's light atoms and their neighbours, in cm⁻¹", "methods_and_checks": ["Plane-wave PAW DFT in VASP, by finite displacements, in cells of 64 to 224 sites. Each method relaxes the defect itself, on one fixed lattice. A mode counts as local only outside the host's phonon bands, so a defect with none may still vibrate faster than one whose mode lies in a gap between them. Another method's value is for the mode that is highest in r²SCAN, though it may not be that method's own highest. It's r²SCAN's value times their ratio, which may be from a smaller cell or fewer k-points. A small v is a vacancy. For modes of H, r²SCAN passed a check against 43 measured lines, mostly stretches, in Si, Ge, III–V and II–VI compounds and oxides. Taking the anharmonic fundamental where one is given, it was 3.3% off on average and 12% at worst, and its changes between defects in one host were 15% off, with the right sign in all 61 that were over 3%. Ten of those stretches have only a harmonic value, which was 5% too high on average. With the same anharmonic shifts, HSE06 was about 4% off (mostly too high), PBEsol 6% (mostly too low) and RPBE 3%."], "members": [{"member": "rhombohedral LaAlO₃", "note": "In r²SCAN it lies 355% above the host's phonon bands. The light atom with the largest share is H (94%), which is nearest to O at 0.98 Å and La at 2.77 Å. Its structure changed much as it was relaxed.", "r²SCAN": 3488.0, "HSE06": 3550.0, "PBEsol": 3277.0, "RPBE": 3403.0}, {"member": "wurtzite AlN", "note": "In r²SCAN it lies 259% above the host's phonon bands. The light atom with the largest share is H (94%), which is nearest to N at 1.03 Å.", "r²SCAN": 3226.0, "HSE06": 3273.0, "PBEsol": 3077.0, "RPBE": 3173.0}, {"member": "zinc-blende AlAs", "note": "In r²SCAN it lies 438% above the host's phonon bands. The light atom with the largest share is H (99%), which is nearest to As at 1.51 Å.", "r²SCAN": 2171.0, "HSE06": 2176.0, "PBEsol": 1992.0, "RPBE": 2076.0}, {"member": "α-Al₂O₃", "note": "In r²SCAN it lies 285% above the host's phonon bands. The light atom with the largest share is H (94%), which is nearest to O at 0.99 Å.", "r²SCAN": 3380.0, "HSE06": 3472.0, "PBEsol": 3166.0, "RPBE": 3290.0}, {"member": "θ-Al₂O₃", "note": "In r²SCAN it lies 285% above the host's phonon bands. The light atom with the largest share is H (94%), which is nearest to O at 0.97 Å.", "r²SCAN": 3681.0, "HSE06": 3741.0, "PBEsol": 3495.0, "RPBE": 3592.0}], "agreement": {"margin": 10.0, "all methods": {"on_each_member's_sign": {"agree": 5, "disagree": 0}, "on_each_pair's_order": {"agree": 10, "disagree": 0}}, "HSE06 against r²SCAN": {"on_each_member's_sign": {"agree": 5, "disagree": 0}, "on_each_pair's_order": {"agree": 10, "disagree": 0}, "mean_difference": 53.2, "mean_absolute_difference_as_percent_of_the_mean_size": 1.7, "mean_absolute_difference_in_changes_between_members_as_percent_of_their_mean_size": 5.8}, "PBEsol against r²SCAN": {"on_each_member's_sign": {"agree": 5, "disagree": 0}, "on_each_pair's_order": {"agree": 10, "disagree": 0}, "mean_difference": -188.0, "mean_absolute_difference_as_percent_of_the_mean_size": 5.9, "mean_absolute_difference_in_changes_between_members_as_percent_of_their_mean_size": 4.9}, "RPBE against r²SCAN": {"on_each_member's_sign": {"agree": 5, "disagree": 0}, "on_each_pair's_order": {"agree": 10, "disagree": 0}, "mean_difference": -82.4, "mean_absolute_difference_as_percent_of_the_mean_size": 2.6, "mean_absolute_difference_in_changes_between_members_as_percent_of_their_mean_size": 2.7}}}]}